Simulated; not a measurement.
{"material": "P-42₁m BaSe₃(100) on R-3c Fe₂O₃(0001)", "family": "junctions of semiconductors and insulators", "design": {"substrate": "Fe2O3", "film": "BaSe3", "fit": 1}, "method": "One abrupt interface between two stoichiometric slabs in vacuum, at 0 K, with the film strained to the substrate. Indices are on the axes of each space group's standard setting. Each crystal was relaxed beforehand in r²SCAN+rVV10 in VASP. The learned potential PET-MAD ranked its faces and endings, and with D3 chose the arrangement, and but for magnetic metals and some other magnets set the film's thinning and inner displacements and each slab's far face, which DFT holds as they are. r²SCAN+rVV10 in our DFT code (PAW, 480 eV, dipole correction) relaxed up to 6 Å on each side of the interface, and the same atoms of each slab alone, for up to three pairs of endings. The values are those of the pair with the highest work of separation less the cost of its two cuts, which is the potential's less what the bare slabs gain in DFT. Band edges are those of the unstrained bulk crystals in HSE06, plus any spin–orbit shift from r²SCAN in VASP, lined up by the atoms' potentials in each slab's middle, and followed to the interface along any field there.", "check_against_measurements": {"summary": "The valence offsets were compared with published measurements on 103 pairs, whatever face was measured, and the conduction offsets on 40, many of them derived from measured gaps. They were 0.91 and 0.93 eV off (root mean square). Half of the valence offsets were within 0.38 eV, but 19 missed by over 1 eV, and the worst by 3.9 eV. Sorted afterwards, those with a face that is said to be made neutral by a partly filled plane, or with a warning of a field, did no better than predicting no change, and those with a gap of over 6 eV were about 1.2 eV off. The work and the dipole are unchecked. About a fifth of the library was added after this comparison: most of its magnets, ordered alloys and semimetals, every crystal of over 24 atoms, and those with Pr, Nd or a noble gas.", "properties": {"valence offset": {"bar": "missed, with a mean error in a change of 0.92 eV, against a bar of 0.35 and 1.76 for predicting no change", "least_change_taken_as_resolved": "0.95 eV"}, "conduction offset": {"bar": "missed, with a mean error in a change of 0.70 eV, against a bar of 0.35 and 1.42 for predicting no change", "least_change_taken_as_resolved": "0.95 eV"}}}, "known_limit": "Our DFT code often warns that a k-mesh, which is shifted off Γ, lacks the crystal's symmetry. For 107 bulk crystals with that warning, the HSE06 gaps were within 0.1 eV of VASP's. Its effect on the slabs is untested.", "warnings": ["HSE06 can miss a magnet's gap by over 1 eV. It makes those of iron(III)'s and chromium(III)'s oxides too wide, and those of manganese(II)'s compounds too narrow.", "Nothing tests how far the two crystals would react in time, or whether this interface could be grown. Other faces, endings or oxygen contents can give very different values."], "caution": "Some of these results are doubtful; see the notes after them.", "substrate": {"formula": "Fe2O3", "space_group": "R-3c", "lattice_lengths_A": [4.993, 4.993, 13.698], "face": "(0001)", "cells_in_the_ending": 1, "outer_planes_before_relaxing": "Fe, O₃ at 0.8 Å, Fe at 1.7 Å, Fe at 2.3 Å", "on_the_relaxed_bare_face": "each element's outermost atom lies at a depth of 0.0 Å for Fe and 0.3 Å for O", "space_group_note": "The group is that without the spins. The cell was relaxed in a magnetic order of lower symmetry.", "hse06_gap_eV": 3.44, "r2scan_rvv10_gap_without_spin_orbit_coupling_eV": 1.54, "spin_orbit_coupling_included": false, "bare_ionisation_energy_eV": 5.97, "bare_electron_affinity_eV": 2.53}, "film": {"formula": "BaSe3", "space_group": "P-42_1m", "lattice_lengths_A": [7.308, 7.308, 4.229], "face": "(100)", "cells_in_the_ending": 1, "outer_planes_before_relaxing": "Se, BaSe at 1.4 Å, Se at 2.8 Å", "on_the_relaxed_bare_face": "each element's outermost atom lies at a depth of 0.0 Å for Se and 1.7 Å for Ba", "note": "The lattice lengths are the unstrained crystal's, and the bare levels the strained film's.", "hse06_gap_eV": 1.86, "r2scan_rvv10_gap_without_spin_orbit_coupling_eV": 1.33, "spin_orbit_coupling_included": true, "bare_ionisation_energy_eV": 5.92, "bare_electron_affinity_eV": 4.06}, "fit": "2 cells of BaSe₃(100) on 3 of Fe₂O₃(0001), with [011] along [10-10], in 64.8 Å² and 206 atoms; the film is strained by +2.5% and +2.2% in the plane and −2.0% along its normal", "values": {"valence_offset_eV": 1.99, "conduction_offset_eV": 0.4, "work_of_separation_J_per_m2": 0.98, "shortest_distance_across_A": 2.39, "interface_dipole_eV": 1.94, "alignment": "staggered (type II), with the lower conduction edge in Fe₂O₃ and the higher valence edge in BaSe₃"}, "standard_errors": {}, "definitions": {"valence_offset_eV": "The film's valence edge less the substrate's.", "conduction_offset_eV": "The film's conduction edge less the substrate's.", "work_of_separation_J_per_m2": "The energy to part the interface into two relaxed slabs, with the film still strained.", "shortest_distance_across_A": "The shortest distance between an atom of the substrate and one of the film.", "interface_dipole_eV": "How far joining raises the film's levels against the substrate's, from where a common vacuum level puts them."}, "search": ["the learned potential PET-MAD, with D3's dispersion, relaxed 32 placings, and has a work of separation of 0.93 J/m² for this one", "Fe₂O₃ ends, before relaxing and in one cell of its face, in Fe, O₃ at 0.8 Å, Fe at 1.7 Å, Fe at 2.3 Å", "BaSe₃ ends, before relaxing and in one cell of its face, in Se, BaSe at 1.4 Å, Se at 2.8 Å", "the potential has no spin, and was given Ga in place of Fe"], "other_endings": [], "bonding": "shortest distance across 2.39 Å (Se–Fe, the film's atom first); contacts within 1.17 times their covalent radii and 0.7 Å of both atoms' shortest: Se–Fe 3.1 per nm² at 2.39–2.46 Å, Ba–O 9.3 per nm² at 2.65–3.01 Å", "magnetism": ["bulk Fe₂O₃ is antiferromagnetic, with 3.9 µB on Fe, which came lowest from 10 collinear starts in VASP's r²SCAN before it was relaxed, by 102 meV for each magnetic atom; longer and non-collinear orders weren't tried, and the real crystal's may differ", "in our DFT code's spheres, which differ from VASP's, its magnetic atoms nearest the interface have 3.3 to 3.4 µB on Fe, against 3.3 µB on Fe at the bare face; inside the slab they have 3.7 µB on Fe", "Fe₂O₃'s cells are counted as magnetic ones, and its slab's moments needn't cancel", "with spins started as in the bulk, the joined cell has −0.2 µB, and its parts 0.0"], "moments_of_the_structures_atoms_bohr_magnetons": [3.32, -0.02, -0.02, -0.02, -3.63, -3.76, 0.04, 0.04, 0.04, 3.68, 3.69, -0.0, -0.0, -0.0, -3.68, -3.69, 0.0, 0.0, 0.0, 3.69, 3.69, -0.0, -0.0, -0.0, -3.69, -3.69, 0.0, 0.0, 0.0, 3.69, 3.69, -0.0, -0.01, -0.0, -3.68, -3.69, 0.0, 0.0, 0.01, 3.68, 3.68, 0.04, 0.0, 0.08, -3.74, -3.62, -0.06, -0.1, -0.04, 3.49, 3.32, -0.02, -0.02, -0.02, -3.63, -3.76, 0.04, 0.04, 0.04, 3.68, 3.69, -0.0, -0.0, -0.0, -3.68, -3.69, 0.0, 0.0, 0.0, 3.69, 3.69, -0.0, -0.0, -0.0, -3.69, -3.69, 0.0, 0.0, 0.0, 3.69, 3.69, -0.0, -0.0, -0.01, -3.69, -3.69, 0.01, 0.01, 0.02, 3.68, 3.69, 0.03, 0.08, 0.02, -3.72, -3.63, -0.01, -0.04, -0.05, 3.35, 3.32, -0.02, -0.02, -0.02, -3.63, -3.76, 0.04, 0.04, 0.04, 3.68, 3.69, -0.0, -0.0, -0.0, -3.68, -3.69, 0.0, 0.0, 0.0, 3.69, 3.69, -0.0, -0.0, -0.0, -3.69, -3.69, 0.0, 0.0, 0.0, 3.69, 3.69, -0.01, -0.0, -0.0, -3.69, -3.69, 0.0, -0.0, 0.0, 3.69, 3.69, 0.02, 0.03, 0.02, -3.75, -3.6, -0.07, -0.02, -0.04, 3.29, -0.0, -0.0, -0.0, -0.0, -0.0, -0.0, -0.0, -0.0, -0.0, -0.0, -0.0, -0.0, -0.0, -0.0, -0.0, -0.0, -0.0, 0.0, 0.0, -0.0, 0.0, 0.0, 0.0, 0.0, 0.01, -0.0, 0.01, 0.09, -0.0, -0.0, -0.0, -0.0, -0.0, -0.0, -0.0, -0.0, -0.0, -0.0, -0.0, -0.0, -0.0, 0.0, -0.0, -0.0, 0.0, 0.0, -0.0, -0.0, 0.0, 0.0, 0.01, 0.0, 0.01, -0.0, 0.02, 0.07], "structure": {"cell_A": [[0.0, 8.647, 0.0], [-7.489, -4.324, 0.0], [0.0, 0.0, 60.48]], "symbols": "Fe O O O Fe Fe O O O Fe Fe O O O Fe Fe O O O Fe Fe O O O Fe Fe O O O Fe Fe O O O Fe Fe O O O Fe Fe O O O Fe Fe O O O Fe Fe O O O Fe Fe O O O Fe Fe O O O Fe Fe O O O Fe Fe O O O Fe Fe O O O Fe Fe O O O Fe Fe O O O Fe Fe O O O Fe Fe O O O Fe Fe O O O Fe Fe O O O Fe Fe O O O Fe Fe O O O Fe Fe O O O Fe Fe O O O Fe Fe O O O Fe Fe O O O Fe Fe O O O Fe Fe O O O Fe Se Ba Se Se Se Ba Se Se Se Ba Se Se Se Ba Se Se Se Ba Se Se Se Ba Se Se Se Ba Se Se Se Ba Se Se Se Ba Se Se Se Ba Se Se Se Ba Se Se Se Ba Se Se Se Ba Se Se Se Ba Se Se", "substrate_atoms": 150, "positions_from_the_learned_potential_A": [[-4.99, 0.0, 6.87], [-1.67, 2.76, 7.0], [-4.05, 1.5, 7.0], [-1.77, 0.06, 7.0], [-4.99, 2.88, 7.88], [-2.5, 1.44, 8.24], [-5.77, 1.54, 9.23], [-3.45, 2.88, 9.23], [-5.76, 4.22, 9.23], [-2.5, 4.32, 10.1], [-4.99, 2.88, 10.64], [-4.23, 1.33, 11.48], [-1.53, 0.0, 11.48], [-6.72, 3.0, 11.48], [-2.5, 1.44, 12.31], [-4.99, 0.0, 12.93], [-3.26, 0.11, 13.76], [-0.96, 1.44, 13.76], [-3.26, 2.77, 13.76], [-4.99, 2.88, 14.6], [-2.5, 1.44, 15.21], [-4.23, 4.21, 16.04], [-6.53, 2.88, 16.04], [-4.23, 1.55, 16.04], [-2.5, 4.32, 16.88], [-4.99, 2.88, 17.49], [-3.26, 3.0, 18.33], [-3.46, 0.0, 18.33], [-5.76, 1.33, 18.33], [-2.5, 1.44, 19.16], [-4.99, 0.0, 19.77], [-1.73, 2.77, 20.61], [-4.03, 1.44, 20.61], [-1.73, 0.11, 20.61], [-4.99, 2.88, 21.45], [-2.5, 1.44, 22.06], [-5.76, 1.55, 22.89], [-3.46, 2.88, 22.89], [-5.76, 4.21, 22.89], [-2.46, 4.33, 23.69], [-5.02, 2.86, 24.14], [-4.22, 1.42, 25.23], [-1.53, 0.03, 25.18], [-6.68, 2.97, 25.22], [-2.46, 1.46, 26.15], [-4.99, 0.02, 26.48], [-3.3, 0.09, 27.39], [-0.91, 1.48, 27.58], [-3.24, 2.81, 27.41], [-4.98, 2.97, 26.79], [-7.49, -4.32, 6.87], [-4.16, -1.56, 7.0], [-6.55, -2.82, 7.0], [-4.26, 4.39, 7.0], [-7.49, -1.44, 7.88], [-4.99, -2.88, 8.24], [-0.77, 1.54, 9.23], [-5.94, -1.44, 9.23], [-0.77, 4.22, 9.23], [-4.99, -0.0, 10.1], [-0.0, 2.88, 10.64], [-6.72, -3.0, 11.48], [-4.03, 4.32, 11.48], [-1.73, 3.0, 11.48], [-4.99, -2.88, 12.31], [-7.49, -4.32, 12.93], [-5.76, 4.44, 13.76], [-3.46, 5.76, 13.76], [-5.76, -1.55, 13.76], [-0.0, 2.88, 14.6], [-4.99, -2.88, 15.21], [-6.72, -0.11, 16.04], [-1.53, 2.88, 16.04], [-6.72, -2.77, 16.04], [-4.99, -0.0, 16.88], [-7.49, -1.44, 17.49], [-5.76, -1.33, 18.33], [-5.95, 4.32, 18.33], [-0.77, 1.33, 18.33], [-4.99, -2.88, 19.16], [-7.49, -4.32, 19.77], [-4.23, -1.55, 20.61], [-6.53, -2.88, 20.61], [-4.23, 4.44, 20.61], [-0.0, 2.88, 21.45], [-4.99, -2.88, 22.06], [-0.77, 1.55, 22.89], [-5.95, -1.44, 22.89], [-0.77, 4.21, 22.89], [-5.0, -0.03, 23.71], [-7.49, -1.42, 24.3], [-6.75, -3.0, 25.16], [-4.2, 4.2, 25.28], [-1.75, 3.0, 25.14], [-5.04, -2.84, 26.14], [-0.07, 0.08, 26.55], [-5.91, 4.4, 27.47], [-3.48, 5.66, 27.25], [-5.7, -1.48, 27.3], [-7.38, -1.32, 27.96], [-2.5, 4.32, 6.87], [-6.66, 2.76, 7.0], [-1.56, 5.82, 7.0], [-6.76, 0.06, 7.0], [-2.5, 7.21, 7.88], [-0.0, 5.76, 8.24], [-3.27, 5.87, 9.23], [-0.95, 7.2, 9.23], [-3.27, -0.1, 9.23], [-0.0, 8.65, 10.1], [-2.5, -1.44, 10.64], [-1.73, 5.65, 11.48], [-6.53, 0.0, 11.48], [-4.23, -1.33, 11.48], [-0.0, 5.76, 12.31], [-2.5, 4.32, 12.93], [-0.77, 4.44, 13.76], [-5.95, 1.44, 13.76], [-0.77, 7.09, 13.76], [-2.5, -1.44, 14.6], [-7.49, 1.44, 15.21], [-1.73, -0.11, 16.04], [-4.03, -1.44, 16.04], [-1.73, 5.88, 16.04], [-0.0, -0.0, 16.88], [-2.5, -1.44, 17.49], [-0.77, 7.32, 18.33], [-0.96, 4.32, 18.33], [-3.26, 5.65, 18.33], [-0.0, 5.76, 19.16], [-2.5, 4.32, 19.77], [-6.72, 2.77, 20.61], [-1.53, 5.76, 20.61], [-6.72, 0.11, 20.61], [-2.5, -1.44, 21.45], [-7.49, 1.44, 22.06], [-3.26, 5.88, 22.89], [-0.96, 7.21, 22.89], [-3.26, -0.11, 22.89], [-0.01, 0.02, 23.73], [-2.5, -1.43, 24.3], [-1.75, 5.64, 25.1], [-6.52, 0.04, 25.11], [-4.23, -1.3, 25.11], [-0.02, 5.76, 26.14], [-2.45, 4.31, 26.5], [-0.81, 4.47, 27.34], [-5.87, 1.47, 27.4], [-0.81, 7.18, 27.41], [-2.6, 7.09, 27.88], [-3.02, 3.22, 53.61], [-5.82, 2.64, 51.92], [-3.41, 5.17, 52.35], [-1.53, 5.89, 51.0], [-3.21, 2.74, 49.9], [-3.97, 5.85, 48.63], [-2.81, 0.82, 48.53], [-0.94, 6.69, 47.22], [-2.95, 3.53, 46.39], [-5.91, 2.56, 45.01], [-3.38, 5.42, 45.01], [-1.51, 6.0, 43.64], [-3.24, 2.68, 42.81], [-4.03, 5.81, 41.43], [-2.82, 0.78, 41.43], [-0.94, 6.69, 40.06], [-2.95, 3.53, 39.23], [-5.91, 2.56, 37.85], [-3.38, 5.42, 37.85], [-1.51, 6.0, 36.48], [-3.24, 2.68, 35.65], [-4.06, 5.81, 34.22], [-3.04, 0.67, 34.4], [-0.86, 6.72, 32.88], [-4.35, 3.57, 31.77], [-6.93, 3.01, 29.7], [-4.8, 5.7, 30.85], [-2.68, 6.82, 30.29], [-6.77, -3.27, 53.61], [-2.07, 0.48, 51.92], [-7.16, -1.31, 52.35], [-5.28, -0.59, 51.0], [-6.96, -3.74, 49.9], [-0.23, 3.69, 48.63], [-6.55, 2.98, 48.53], [-4.69, 0.21, 47.22], [-6.7, -2.96, 46.39], [-2.16, 0.4, 45.01], [-7.12, -1.06, 45.01], [-5.26, -0.49, 43.64], [-6.99, -3.81, 42.81], [-0.29, 3.65, 41.43], [-6.57, 2.95, 41.43], [-4.69, 0.21, 40.06], [-6.7, -2.96, 39.23], [-2.16, 0.4, 37.85], [-7.12, -1.06, 37.85], [-5.26, -0.49, 36.48], [-6.99, -3.81, 35.65], [-0.28, 3.62, 34.4], [-6.64, 2.82, 34.44], [-4.77, 0.24, 32.87], [-0.59, 1.17, 31.83], [-3.07, 1.4, 29.68], [-0.99, 3.43, 31.2], [-6.52, -0.33, 30.03]], "relaxed_positions_A": [[-4.99, 0.0, 6.87], [-1.67, 2.76, 7.0], [-4.05, 1.5, 7.0], [-1.77, 0.06, 7.0], [-4.99, 2.88, 7.88], [-2.5, 1.44, 8.24], [-5.77, 1.54, 9.23], [-3.45, 2.88, 9.23], [-5.76, 4.22, 9.23], [-2.5, 4.32, 10.1], [-4.99, 2.88, 10.64], [-4.23, 1.33, 11.48], [-1.53, 0.0, 11.48], [-6.72, 3.0, 11.48], [-2.5, 1.44, 12.31], [-4.99, 0.0, 12.93], [-3.26, 0.11, 13.76], [-0.96, 1.44, 13.76], [-3.26, 2.77, 13.76], [-4.99, 2.88, 14.6], [-2.5, 1.44, 15.21], [-4.23, 4.21, 16.04], [-6.53, 2.88, 16.04], [-4.23, 1.55, 16.04], [-2.5, 4.32, 16.88], [-4.99, 2.88, 17.49], [-3.26, 3.0, 18.33], [-3.46, 0.0, 18.33], [-5.76, 1.33, 18.33], [-2.5, 1.44, 19.16], [-4.99, 0.0, 19.77], [-1.73, 2.77, 20.61], [-4.03, 1.44, 20.61], [-1.73, 0.11, 20.61], [-4.99, 2.88, 21.45], [-2.5, 1.44, 22.06], [-5.76, 1.55, 22.89], [-3.46, 2.88, 22.89], [-5.76, 4.21, 22.89], [-2.48, 4.33, 23.74], [-5.01, 2.86, 24.2], [-4.21, 1.41, 25.25], [-1.54, 0.01, 25.22], [-6.65, 2.95, 25.26], [-2.46, 1.43, 26.2], [-5.0, 0.01, 26.58], [-3.31, 0.05, 27.48], [-0.92, 1.45, 27.68], [-3.25, 2.81, 27.49], [-4.99, 2.95, 26.89], [-7.49, -4.32, 6.87], [-4.16, -1.56, 7.0], [-6.55, -2.82, 7.0], [-4.26, 4.39, 7.0], [-7.49, -1.44, 7.88], [-4.99, -2.88, 8.24], [-0.77, 1.54, 9.23], [-5.94, -1.44, 9.23], [-0.77, 4.22, 9.23], [-4.99, -0.0, 10.1], [-0.0, 2.88, 10.64], [-6.72, -3.0, 11.48], [-4.03, 4.32, 11.48], [-1.73, 3.0, 11.48], [-4.99, -2.88, 12.31], [-7.49, -4.32, 12.93], [-5.76, 4.44, 13.76], [-3.46, 5.76, 13.76], [-5.76, -1.55, 13.76], [0.0, 2.88, 14.6], [-4.99, -2.88, 15.21], [-6.72, -0.11, 16.04], [-1.53, 2.88, 16.04], [-6.72, -2.77, 16.04], [-4.99, 0.0, 16.88], [-7.49, -1.44, 17.49], [-5.76, -1.33, 18.33], [-5.95, 4.32, 18.33], [-0.77, 1.33, 18.33], [-4.99, -2.88, 19.16], [-7.49, -4.32, 19.77], [-4.23, -1.55, 20.61], [-6.53, -2.88, 20.61], [-4.23, 4.44, 20.61], [0.0, 2.88, 21.45], [-4.99, -2.88, 22.06], [-0.77, 1.55, 22.89], [-5.95, -1.44, 22.89], [-0.77, 4.21, 22.89], [-5.0, -0.02, 23.74], [-7.49, -1.43, 24.36], [-6.74, -2.99, 25.2], [-4.14, 4.25, 25.25], [-1.73, 2.96, 25.19], [-5.02, -2.83, 26.14], [-0.07, 0.09, 26.65], [-5.9, 4.39, 27.55], [-3.47, 5.68, 27.34], [-5.79, -1.51, 27.35], [-7.41, -1.34, 28.13], [-2.5, 4.32, 6.87], [-6.66, 2.76, 7.0], [-1.56, 5.82, 7.0], [-6.76, 0.06, 7.0], [-2.5, 7.21, 7.88], [-0.0, 5.76, 8.24], [-3.27, 5.87, 9.23], [-0.95, 7.2, 9.23], [-3.27, -0.1, 9.23], [-0.0, 8.65, 10.1], [-2.5, -1.44, 10.64], [-1.73, 5.65, 11.48], [-6.53, 0.0, 11.48], [-4.23, -1.33, 11.48], [0.0, 5.76, 12.31], [-2.5, 4.32, 12.93], [-0.77, 4.44, 13.76], [-5.95, 1.44, 13.76], [-0.77, 7.09, 13.76], [-2.5, -1.44, 14.6], [-7.49, 1.44, 15.21], [-1.73, -0.11, 16.04], [-4.03, -1.44, 16.04], [-1.73, 5.88, 16.04], [0.0, 0.0, 16.88], [-2.5, -1.44, 17.49], [-0.77, 7.32, 18.33], [-0.96, 4.32, 18.33], [-3.26, 5.65, 18.33], [0.0, 5.76, 19.16], [-2.5, 4.32, 19.77], [-6.72, 2.77, 20.61], [-1.53, 5.76, 20.61], [-6.72, 0.11, 20.61], [-2.5, -1.44, 21.45], [-7.49, 1.44, 22.06], [-3.26, 5.88, 22.89], [-0.96, 7.21, 22.89], [-3.26, -0.11, 22.89], [-0.01, 0.02, 23.76], [-2.49, -1.43, 24.34], [-1.73, 5.65, 25.17], [-6.54, 0.04, 25.17], [-4.23, -1.32, 25.15], [-0.04, 5.76, 26.18], [-2.46, 4.3, 26.59], [-0.79, 4.42, 27.43], [-5.87, 1.46, 27.51], [-0.8, 7.17, 27.5], [-2.58, 7.07, 28.01], [-3.02, 3.25, 53.64], [-5.81, 2.67, 51.95], [-3.41, 5.2, 52.38], [-1.53, 5.92, 51.03], [-3.21, 2.77, 49.92], [-3.97, 5.88, 48.66], [-2.8, 0.85, 48.55], [-0.94, 6.72, 47.25], [-2.95, 3.55, 46.42], [-5.9, 2.59, 45.04], [-3.37, 5.45, 45.04], [-1.51, 6.03, 43.67], [-3.24, 2.71, 42.84], [-4.03, 5.84, 41.46], [-2.82, 0.81, 41.46], [-0.94, 6.72, 40.09], [-2.95, 3.55, 39.26], [-5.9, 2.59, 37.88], [-3.37, 5.45, 37.88], [-1.51, 6.03, 36.51], [-3.24, 2.71, 35.68], [-4.05, 5.83, 34.31], [-2.96, 0.72, 34.39], [-0.86, 6.78, 32.9], [-4.33, 3.57, 31.8], [-6.94, 3.03, 29.81], [-4.87, 5.69, 30.94], [-2.72, 6.77, 30.37], [-6.76, -3.24, 53.64], [-2.07, 0.51, 51.95], [-7.15, -1.28, 52.38], [-5.27, -0.57, 51.03], [-6.95, -3.71, 49.92], [-0.22, 3.71, 48.66], [-6.55, 3.01, 48.55], [-4.68, 0.23, 47.25], [-6.69, -2.93, 46.42], [-2.16, 0.43, 45.04], [-7.12, -1.04, 45.04], [-5.25, -0.46, 43.67], [-6.98, -3.78, 42.84], [-0.28, 3.67, 41.46], [-6.56, 2.97, 41.46], [-4.68, 0.23, 40.09], [-6.69, -2.93, 39.26], [-2.16, 0.43, 37.88], [-7.12, -1.04, 37.88], [-5.25, -0.46, 36.51], [-6.98, -3.78, 35.68], [-0.28, 3.64, 34.44], [-6.59, 2.86, 34.45], [-4.73, 0.3, 32.89], [-0.56, 1.16, 31.85], [-3.09, 1.36, 29.77], [-0.93, 3.43, 31.17], [-6.42, -0.26, 30.1]], "largest_force_eV_per_A": 0.05}, "notes_on_the_results": {"warnings": ["The slab of Fe₂O₃ carries a field, by which its levels are put 0.24 eV lower at the interface than in its middle. The values are less sure for that.", "The slab of BaSe₃ carries a field, by which its levels are put 0.16 eV higher at the interface than in its middle. The values are less sure for that.", "The joined cell has rearranged, moving an atom of Fe in Fe₂O₃ by 1.4 Å and an atom of Se in BaSe₃ by 1.7 Å, and another search could end elsewhere."]}, "run_times": ["structure search with the learned potential PET-MAD and D3 (206 atoms): 338 s on 16 vCPUs (Intel Xeon).", "r²SCAN+rVV10 potentials and edges of a bulk crystal in our DFT code, 2 runs (8 to 10 atoms): 6 to 8 s each on 16 vCPUs (AMD EPYC).", "HSE06 band edges of a bulk crystal in our DFT code, 2 runs (8 to 10 atoms): 16 to 23 s each on 16 vCPUs (AMD EPYC).", "r²SCAN+rVV10 relaxation of a slab in our DFT code, 3 runs (56 to 206 atoms): 83 to 2,283 s each on 16 vCPUs (AMD EPYC, Intel Xeon).", "r²SCAN+rVV10 single point of a slab in our DFT code, 3 runs (56 to 206 atoms): 50 to 799 s each on 16 vCPUs (AMD EPYC, Intel Xeon)."]}